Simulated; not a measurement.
{"series": "Paramagnetic pairs with La on a site of Zr in Hf₀.₅Zr₀.₅O₂ in hafnia's polar orthorhombic form, with Hf and Zr in alternate (001) planes, at the charge -1", "what_changes": "its partner (a small v is a vacancy)", "about": "These values are gathered from the members' own records, and the series may have further members that aren't given here. A pair of members is compared in the methods that have both. The methods disagree on it if two put it in opposite orders, each by more than any stated margin, and it's otherwise too close to tell if one is within that margin. Signs are counted likewise. A percentage is null where the mean size is within the margin. Agreement between methods doesn't show that they're right.", "quantities": [{"quantity": "the principal hyperfine coupling of ¹⁷⁷Hf, for the shell and along the axis where it's largest in HSE06, in MHz", "methods_and_checks": ["These are calculated by DFT in VASP, in HSE06, a dielectric-dependent PBE0, r²SCAN and PBEsol, all at HSE06's static structure, with no spin–orbit coupling. Even in the hybrids, a small isotropic part can be off by tens of per cent or more for that reason, as each record's tests on radicals show. Each cell has one k-point. For the same spin density a coupling goes as 1/S. Against measured couplings, HSE06's median error in size was 7% for nuclei other than transition-metal guests' own, which passed our check, and 39% for those, which missed it: d³ and d⁵ ions were too small, and the d⁷ and d⁸ ions of Co, Ni and Cu too large."], "members": [{"member": "Al_Hf, S = 1/2", "note": "a small coupling of Zr is rough; never the lowest charge", "HSE06": -6.94, "DD-PBE0": -6.75, "r²SCAN": -8.62, "PBEsol": -7.57}, {"member": "Al_Zr, S = 1/2", "note": "a small coupling of Zr is rough; never the lowest charge", "HSE06": -24.7, "DD-PBE0": -23.4, "r²SCAN": -22.6, "PBEsol": -18.4}, {"member": "F_O, S = 1/2", "note": "on site 1 of O's 4 kinds (1 Hf and 2 Zr at a mean 2.11 Å in the crystal); a small coupling of Zr is rough; the PAW file's error in its metal's a is large; never the lowest charge", "HSE06": 26.3, "DD-PBE0": 26.6, "r²SCAN": 22.6, "PBEsol": 25.7}, {"member": "Ga_Hf, S = 1/2", "note": "a small coupling of Zr is rough; never the lowest charge", "HSE06": -6.88, "DD-PBE0": -6.69, "r²SCAN": -8.64, "PBEsol": -7.69}, {"member": "H_i, S = 1/2", "note": "a small coupling of Zr is rough; the PAW file's error in its metal's a is large; never the lowest charge", "HSE06": 23.8, "DD-PBE0": 24.0, "r²SCAN": 19.6, "PBEsol": 22.8}, {"member": "La_Hf, S = 1/2", "note": "a small coupling of Zr is rough; never the lowest charge", "HSE06": -25.4, "DD-PBE0": -24.2, "r²SCAN": -23.8, "PBEsol": -19.1}, {"member": "La_Zr, S = 1/2", "note": "a small coupling of Zr is rough; never the lowest charge", "HSE06": -25.2, "DD-PBE0": -23.7, "r²SCAN": -21.5, "PBEsol": -16.9}, {"member": "Sc_Hf, S = 1/2", "note": "a small coupling of Zr is rough; never the lowest charge", "HSE06": 22.9, "DD-PBE0": 22.9, "r²SCAN": 20.6, "PBEsol": 18.5}, {"member": "Ta_Hf, S = 1/2", "note": "a small coupling of Zr is rough; the PAW file's error in its metal's a is large", "HSE06": 4.45, "DD-PBE0": 4.52, "r²SCAN": 4.32, "PBEsol": 4.46}, {"member": "W_Hf, S = 1", "note": "a small coupling of Zr is rough; the PAW file's error in its metal's a is large", "HSE06": 6.3, "DD-PBE0": 6.41, "r²SCAN": 6.02, "PBEsol": 6.77}, {"member": "Y_Hf, S = 1/2", "note": "a small coupling of Zr is rough; never the lowest charge", "HSE06": -27.1, "DD-PBE0": -25.4, "r²SCAN": -22.6, "PBEsol": -17.3}, {"member": "Y_Zr, S = 1/2", "note": "a small coupling of Zr is rough; never the lowest charge", "HSE06": 27.8, "DD-PBE0": 28.0, "r²SCAN": 26.2, "PBEsol": 23.6}], "agreement": {"margin": 1.0, "all methods": {"on_each_member's_sign": {"agree": 12, "disagree": 0}, "on_each_pair's_order": {"agree": 56, "disagree": 3, "too_close_to_tell": 7}}, "DD-PBE0 against HSE06": {"on_each_member's_sign": {"agree": 12, "disagree": 0}, "on_each_pair's_order": {"agree": 61, "disagree": 0, "too_close_to_tell": 5}, "mean_difference": 0.58, "mean_absolute_difference_as_percent_of_the_mean_size": 3.1, "mean_absolute_difference_in_changes_between_members_as_percent_of_their_mean_size": 2.7}, "r²SCAN against HSE06": {"on_each_member's_sign": {"agree": 12, "disagree": 0}, "on_each_pair's_order": {"agree": 59, "disagree": 1, "too_close_to_tell": 6}, "mean_difference": -0.313, "mean_absolute_difference_as_percent_of_the_mean_size": 12.1, "mean_absolute_difference_in_changes_between_members_as_percent_of_their_mean_size": 12.7}, "PBEsol against HSE06": {"on_each_member's_sign": {"agree": 12, "disagree": 0}, "on_each_pair's_order": {"agree": 56, "disagree": 3, "too_close_to_tell": 7}, "mean_difference": 1.63, "mean_absolute_difference_as_percent_of_the_mean_size": 18.8, "mean_absolute_difference_in_changes_between_members_as_percent_of_their_mean_size": 21.1}}}, {"quantity": "the principal hyperfine coupling of ¹⁷O, for the shell and along the axis where it's largest in HSE06, in MHz", "methods_and_checks": ["These are calculated by DFT in VASP, in HSE06, a dielectric-dependent PBE0, r²SCAN and PBEsol, all at HSE06's static structure, with no spin–orbit coupling. Even in the hybrids, a small isotropic part can be off by tens of per cent or more for that reason, as each record's tests on radicals show. Each cell has one k-point. For the same spin density a coupling goes as 1/S. Against measured couplings, HSE06's median error in size was 7% for nuclei other than transition-metal guests' own, which passed our check, and 39% for those, which missed it: d³ and d⁵ ions were too small, and the d⁷ and d⁸ ions of Co, Ni and Cu too large."], "members": [{"member": "Al_Hf, S = 1/2", "note": "a small coupling of Zr is rough; never the lowest charge", "HSE06": -228.0, "DD-PBE0": -221.0, "r²SCAN": -240.0, "PBEsol": -182.0}, {"member": "Al_Zr, S = 1/2", "note": "a small coupling of Zr is rough; never the lowest charge", "HSE06": -249.0, "DD-PBE0": -241.0, "r²SCAN": -261.0, "PBEsol": -198.0}, {"member": "F_O, S = 1/2", "note": "on site 1 of O's 4 kinds (1 Hf and 2 Zr at a mean 2.11 Å in the crystal); a small coupling of Zr is rough; the PAW file's error in its metal's a is large; never the lowest charge", "HSE06": -14.9, "DD-PBE0": -14.8, "r²SCAN": -19.4, "PBEsol": -11.4}, {"member": "Ga_Hf, S = 1/2", "note": "a small coupling of Zr is rough; never the lowest charge", "HSE06": -236.0, "DD-PBE0": -228.0, "r²SCAN": -248.0, "PBEsol": -184.0}, {"member": "H_i, S = 1/2", "note": "a small coupling of Zr is rough; the PAW file's error in its metal's a is large; never the lowest charge", "HSE06": -15.2, "DD-PBE0": -15.0, "r²SCAN": -19.2, "PBEsol": -11.2}, {"member": "La_Hf, S = 1/2", "note": "a small coupling of Zr is rough; never the lowest charge", "HSE06": -237.0, "DD-PBE0": -227.0, "r²SCAN": -248.0, "PBEsol": -177.0}, {"member": "La_Zr, S = 1/2", "note": "a small coupling of Zr is rough; never the lowest charge", "HSE06": -234.0, "DD-PBE0": -226.0, "r²SCAN": -246.0, "PBEsol": -179.0}, {"member": "Sc_Hf, S = 1/2", "note": "a small coupling of Zr is rough; never the lowest charge", "HSE06": -240.0, "DD-PBE0": -231.0, "r²SCAN": -253.0, "PBEsol": -185.0}, {"member": "Ta_Hf, S = 1/2", "note": "a small coupling of Zr is rough; the PAW file's error in its metal's a is large", "HSE06": 8.13, "DD-PBE0": 7.77, "r²SCAN": 3.42, "PBEsol": 7.04}, {"member": "W_Hf, S = 1", "note": "a small coupling of Zr is rough; the PAW file's error in its metal's a is large", "HSE06": 6.76, "DD-PBE0": 6.57, "r²SCAN": 2.0, "PBEsol": 6.82}, {"member": "Y_Hf, S = 1/2", "note": "a small coupling of Zr is rough; never the lowest charge", "HSE06": -231.0, "DD-PBE0": -222.0, "r²SCAN": -242.0, "PBEsol": -174.0}, {"member": "Y_Zr, S = 1/2", "note": "a small coupling of Zr is rough; never the lowest charge", "HSE06": -238.0, "DD-PBE0": -229.0, "r²SCAN": -250.0, "PBEsol": -180.0}], "agreement": {"margin": 1.0, "all methods": {"on_each_member's_sign": {"agree": 12, "disagree": 0}, "on_each_pair's_order": {"agree": 54, "disagree": 6, "too_close_to_tell": 6}}, "DD-PBE0 against HSE06": {"on_each_member's_sign": {"agree": 12, "disagree": 0}, "on_each_pair's_order": {"agree": 60, "disagree": 0, "too_close_to_tell": 6}, "mean_difference": 5.65, "mean_absolute_difference_as_percent_of_the_mean_size": 3.6, "mean_absolute_difference_in_changes_between_members_as_percent_of_their_mean_size": 3.9}, "r²SCAN against HSE06": {"on_each_member's_sign": {"agree": 12, "disagree": 0}, "on_each_pair's_order": {"agree": 63, "disagree": 0, "too_close_to_tell": 3}, "mean_difference": -9.41, "mean_absolute_difference_as_percent_of_the_mean_size": 5.8, "mean_absolute_difference_in_changes_between_members_as_percent_of_their_mean_size": 3.3}, "PBEsol against HSE06": {"on_each_member's_sign": {"agree": 12, "disagree": 0}, "on_each_pair's_order": {"agree": 54, "disagree": 6, "too_close_to_tell": 6}, "mean_difference": 36.7, "mean_absolute_difference_as_percent_of_the_mean_size": 22.8, "mean_absolute_difference_in_changes_between_members_as_percent_of_their_mean_size": 23.9}}}, {"quantity": "the principal hyperfine coupling of ⁹¹Zr, for the shell and along the axis where it's largest in HSE06, in MHz", "methods_and_checks": ["These are calculated by DFT in VASP, in HSE06, a dielectric-dependent PBE0, r²SCAN and PBEsol, all at HSE06's static structure, with no spin–orbit coupling. Even in the hybrids, a small isotropic part can be off by tens of per cent or more for that reason, as each record's tests on radicals show. Each cell has one k-point. For the same spin density a coupling goes as 1/S. Against measured couplings, HSE06's median error in size was 7% for nuclei other than transition-metal guests' own, which passed our check, and 39% for those, which missed it: d³ and d⁵ ions were too small, and the d⁷ and d⁸ ions of Co, Ni and Cu too large."], "members": [{"member": "Al_Hf, S = 1/2", "note": "a small coupling of Zr is rough; never the lowest charge", "HSE06": 14.8, "DD-PBE0": 12.9, "r²SCAN": 12.0, "PBEsol": 9.82}, {"member": "Al_Zr, S = 1/2", "note": "a small coupling of Zr is rough; never the lowest charge", "HSE06": 7.25, "DD-PBE0": 6.84, "r²SCAN": 7.04, "PBEsol": 6.45}, {"member": "F_O, S = 1/2", "note": "on site 1 of O's 4 kinds (1 Hf and 2 Zr at a mean 2.11 Å in the crystal); a small coupling of Zr is rough; the PAW file's error in its metal's a is large; never the lowest charge", "HSE06": 108.0, "DD-PBE0": 110.0, "r²SCAN": 91.8, "PBEsol": 73.6}, {"member": "Ga_Hf, S = 1/2", "note": "a small coupling of Zr is rough; never the lowest charge", "HSE06": 15.3, "DD-PBE0": 13.6, "r²SCAN": 12.4, "PBEsol": 10.1}, {"member": "H_i, S = 1/2", "note": "a small coupling of Zr is rough; the PAW file's error in its metal's a is large; never the lowest charge", "HSE06": 103.0, "DD-PBE0": 105.0, "r²SCAN": 85.9, "PBEsol": 67.8}, {"member": "La_Hf, S = 1/2", "note": "a small coupling of Zr is rough; never the lowest charge", "HSE06": 5.02, "DD-PBE0": 4.75, "r²SCAN": 4.83, "PBEsol": 4.21}, {"member": "La_Zr, S = 1/2", "note": "a small coupling of Zr is rough; never the lowest charge", "HSE06": 16.9, "DD-PBE0": 16.0, "r²SCAN": 13.7, "PBEsol": 11.9}, {"member": "Sc_Hf, S = 1/2", "note": "a small coupling of Zr is rough; never the lowest charge", "HSE06": 15.9, "DD-PBE0": 15.3, "r²SCAN": 13.5, "PBEsol": 11.7}, {"member": "Ta_Hf, S = 1/2", "note": "a small coupling of Zr is rough; the PAW file's error in its metal's a is large", "HSE06": -7.66, "DD-PBE0": -7.72, "r²SCAN": -6.77, "PBEsol": -8.27}, {"member": "W_Hf, S = 1", "note": "a small coupling of Zr is rough; the PAW file's error in its metal's a is large", "HSE06": -6.57, "DD-PBE0": -6.6, "r²SCAN": -5.91, "PBEsol": -7.43}, {"member": "Y_Hf, S = 1/2", "note": "a small coupling of Zr is rough; never the lowest charge", "HSE06": 17.0, "DD-PBE0": 16.1, "r²SCAN": 13.8, "PBEsol": 12.6}, {"member": "Y_Zr, S = 1/2", "note": "a small coupling of Zr is rough; never the lowest charge", "HSE06": 4.81, "DD-PBE0": 4.72, "r²SCAN": 4.91, "PBEsol": 4.66}], "agreement": {"margin": 1.0, "all methods": {"on_each_member's_sign": {"agree": 12, "disagree": 0}, "on_each_pair's_order": {"agree": 59, "disagree": 0, "too_close_to_tell": 7}}, "DD-PBE0 against HSE06": {"on_each_member's_sign": {"agree": 12, "disagree": 0}, "on_each_pair's_order": {"agree": 60, "disagree": 0, "too_close_to_tell": 6}, "mean_difference": -0.238, "mean_absolute_difference_as_percent_of_the_mean_size": 3.4, "mean_absolute_difference_in_changes_between_members_as_percent_of_their_mean_size": 3.6}, "r²SCAN against HSE06": {"on_each_member's_sign": {"agree": 12, "disagree": 0}, "on_each_pair's_order": {"agree": 59, "disagree": 0, "too_close_to_tell": 7}, "mean_difference": -3.88, "mean_absolute_difference_as_percent_of_the_mean_size": 15.5, "mean_absolute_difference_in_changes_between_members_as_percent_of_their_mean_size": 16.3}, "PBEsol against HSE06": {"on_each_member's_sign": {"agree": 12, "disagree": 0}, "on_each_pair's_order": {"agree": 59, "disagree": 0, "too_close_to_tell": 7}, "mean_difference": -8.05, "mean_absolute_difference_as_percent_of_the_mean_size": 30.0, "mean_absolute_difference_in_changes_between_members_as_percent_of_their_mean_size": 31.0}}}]}